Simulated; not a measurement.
{"formula": "La2NH3", "space_group": "C2/m", "property": "effective masses", "method": {"name": "r²SCAN without spin–orbit coupling or phonons, as the bare bands' conductivity masses, averaged over each edge's carriers at 300 K", "program": "The DFT code and BoltzTraP2 26.3.1", "known_error": "In our tests against HSE06 with spin–orbit coupling, r²SCAN's mean masses were 8% off for the electrons of 12 semiconductors and 13% off for the holes of nine, which were mostly too light."}, "notes": ["A carrier's mass is the harmonic mean over directions.", "The distance to the next band is the least at one k-point, among the states within 0.1 eV of the edge.", "Coordinates of k are in the reciprocal axes of the conventional cell.", "The remaining notes are on the crystal's structure and ground state.", "The gap in r²SCAN is typically 20 to 30% too narrow, by our tests."], "caution": "The crystal's structure or ground state is in some doubt; see the notes after the results.", "structure": {"cell": {"a": 13.685, "b": 4.052, "c": 7.13, "beta": 99.89}, "sites": [["La", "4i", 0.1095, 0, 0.3878], ["La", "4i", 0.3775, 0, 0.1405], ["N", "4i", 0.0665, 0, 0.6967], ["H", "4i", 0.1954, 0, 0.0868], ["H", "4i", 0.3128, 0, 0.4558], ["H", "4i", 0.4343, 0, 0.8212]], "relaxed_in": "r²SCAN", "starting_structure": "a guess, made by putting other elements into another crystal's structure, and relaxing or resizing it with learned potentials"}, "values": {"electron_mass_mₑ": 1.0, "electron_masses_by_direction_mₑ": {"along c": 0.58, "along b": 1.7, "normal to the bc plane": 1.8}, "electron_density_of_states_mass_mₑ": 1.8, "effective_density_of_conduction_states_at_300_K_per_cm3": 6e+19, "conduction_bottom_at": "near k = (0.54, 0, −0.05)", "distance_to_the_next_conduction_band_eV": 0.94, "hole_mass_mₑ": 2.7, "hole_masses_by_direction_mₑ": {"along b": 1.2, "at 12° from c": 4.0, "at 12° from the normal to the bc plane": 17}, "hole_density_of_states_mass_mₑ": 5.3, "effective_density_of_valence_states_at_300_K_per_cm3": 3.1e+20, "valence_top_at": "near k = (0.17, 0.47, 0.03)", "distance_to_the_next_valence_band_eV": 0.24}, "ground_state": {"method": "r²SCAN", "program": "dft", "energy_above_hull_meV_per_atom": 0, "magnetic_order": "none"}, "notes_on_the_results": {"notes": ["The remaining notes are on the crystal's structure and ground state.", "Learned potentials relaxed some other structures of this formula and put them higher, and DFT didn't calculate them, so one may still be lower."]}, "run_times": {"this_property": ["r²SCAN single point with band energies, 5 runs (12 atoms, 60 k-points): from 5 s (bands at 80 k-points) to 13 s (bands at 320 k-points) on 16 vCPUs, summing to 46 s.", "r²SCAN single point with band energies (12 atoms, 60 k-points, bands at 1 k-point): 13 s on 4 vCPUs (Intel Xeon).", "BoltzTraP2, band interpolation and Boltzmann transport (12 atoms, 4 bands, 568 irreducible k-points): 7 s on 4 vCPUs (Intel Xeon).", "Together these used 14 vCPU-minutes."]}}